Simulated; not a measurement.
{"series": "Adsorption of SiH4 on amorphous Al₂O₃, beyond DFT", "what_changes": "how the surface is ended", "about": "These values are gathered from the members' own records, and the series may have further members that aren't given here. A pair of members is compared in the methods that have both. The methods disagree on it if two put it in opposite orders, each by more than any stated margin, and it's otherwise too close to tell if one is within that margin. Signs are counted likewise. A percentage is null where the mean size is within the margin. Agreement between methods doesn't show that they're right.", "quantities": [{"quantity": "adsorption energy, in eV", "methods_and_checks": ["Plane-wave PAW DFT, with one adsorbate in a periodic slab's cell. A learned potential proposed the poses, r²SCAN+rVV10 relaxed the best, and the other functionals took its lowest structure, which they relaxed again on metals and left as it was elsewhere, so another form may be lower in them. Each value is for the lowest structure found in which the adsorbate stays whole, counted from the clean slab and the free adsorbate, and is negative for binding. A member that reacted in every start, or in effect in its lowest structure, is missing. Reactions weren't searched for and no barrier was calculated, so a member with no remark on a lower product may be only metastable too. Members can also differ in their cell, as each one's coverage shows, and unlike surfaces in their slab's thickness and in how fully they're ended. The methods beyond DFT are single points on r²SCAN+rVV10's structures. The RPA takes the whole slab and PBEsol's orbitals, and rSE adds renormalised single excitations. A CCSD(T)-corrected value is RPA+rSE's on the slab, or failing that r²SCAN+rVV10's, plus CCSD(T)'s difference from it on a capped cluster."], "members": [{"member": "amorphous Al₂O₃ with 7.2 F per nm²", "note": "0.9 per nm²; H partly bonded to the surface's Al at 1.98 Å; counted from a metastable form of the clean slab; in r²SCAN+rVV10 its class is unchecked against measurements; in RPA+rSE its class is unchecked against measurements", "RPA+rSE": -0.43, "RPA": -0.31, "r²SCAN+rVV10": -0.45, "rev-vdW-DF2": -0.4, "RPBE-D3": -0.39, "HSE06-D3": -0.52, "ωB97M-V": -0.46}, {"member": "amorphous Al₂O₃ with 7.2 OH per nm²", "note": "0.9 per nm²; no bond to the surface, with 1 O–H bond of the slab opened; counted from a metastable form of the clean slab; in r²SCAN+rVV10 its class is unchecked against measurements; in RPA+rSE its class is unchecked against measurements", "RPA+rSE": -0.43, "RPA": -0.3, "r²SCAN+rVV10": -0.46, "rev-vdW-DF2": -0.36, "RPBE-D3": -0.39, "HSE06-D3": -0.53, "ωB97M-V": -0.51}], "agreement": {"margin": 0.05, "all methods": {"on_each_member's_sign": {"agree": 2, "disagree": 0}, "on_each_pair's_order": {"agree": 0, "disagree": 0, "too_close_to_tell": 1}}, "RPA against RPA+rSE": {"on_each_member's_sign": {"agree": 2, "disagree": 0}, "on_each_pair's_order": {"agree": 0, "disagree": 0, "too_close_to_tell": 1}, "mean_difference": 0.125, "mean_absolute_difference_as_percent_of_the_mean_size": 29.1, "mean_absolute_difference_in_changes_between_members_as_percent_of_their_mean_size": null}, "r²SCAN+rVV10 against RPA+rSE": {"on_each_member's_sign": {"agree": 2, "disagree": 0}, "on_each_pair's_order": {"agree": 0, "disagree": 0, "too_close_to_tell": 1}, "mean_difference": -0.025, "mean_absolute_difference_as_percent_of_the_mean_size": 5.8, "mean_absolute_difference_in_changes_between_members_as_percent_of_their_mean_size": null}, "rev-vdW-DF2 against RPA+rSE": {"on_each_member's_sign": {"agree": 2, "disagree": 0}, "on_each_pair's_order": {"agree": 0, "disagree": 0, "too_close_to_tell": 1}, "mean_difference": 0.05, "mean_absolute_difference_as_percent_of_the_mean_size": 11.6, "mean_absolute_difference_in_changes_between_members_as_percent_of_their_mean_size": null}, "RPBE-D3 against RPA+rSE": {"on_each_member's_sign": {"agree": 2, "disagree": 0}, "on_each_pair's_order": {"agree": 0, "disagree": 0, "too_close_to_tell": 1}, "mean_difference": 0.04, "mean_absolute_difference_as_percent_of_the_mean_size": 9.3, "mean_absolute_difference_in_changes_between_members_as_percent_of_their_mean_size": null}, "HSE06-D3 against RPA+rSE": {"on_each_member's_sign": {"agree": 2, "disagree": 0}, "on_each_pair's_order": {"agree": 0, "disagree": 0, "too_close_to_tell": 1}, "mean_difference": -0.095, "mean_absolute_difference_as_percent_of_the_mean_size": 22.1, "mean_absolute_difference_in_changes_between_members_as_percent_of_their_mean_size": null}, "ωB97M-V against RPA+rSE": {"on_each_member's_sign": {"agree": 2, "disagree": 0}, "on_each_pair's_order": {"agree": 0, "disagree": 0, "too_close_to_tell": 1}, "mean_difference": -0.055, "mean_absolute_difference_as_percent_of_the_mean_size": 12.8, "mean_absolute_difference_in_changes_between_members_as_percent_of_their_mean_size": null}}}]}